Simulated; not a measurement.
{"series": "The size of Ti on a site of Hf in crystals with a gap, at the charge -1", "what_changes": "the host", "about": "These values are gathered from the members' own records, and the series may have further members that aren't given here. A pair of members is compared in the methods that have both. The methods disagree on it if two put it in opposite orders, each by more than any stated margin, and it's otherwise too close to tell if one is within that margin. Signs are counted likewise. A percentage is null where the mean size is within the margin. Agreement between methods doesn't show that they're right.", "quantities": [{"quantity": "the relaxation volume with the Fermi level tied to the valence band's edge, in Å³", "methods_and_checks": ["Plane-wave PAW DFT, from supercells' stresses, with each method on its own lattice. Against measurements, and as a share of their mean size, HSE06 missed the volumes of 12 dopants in Si, Ge, GaAs and diamond by 20% on average, the pressure shifts of 16 levels in Si, Ge, GaAs and InP by 19%, and the traceless dipoles of 6 defects in Si and diamond by 26%, with every clear sign right. Most of those levels' shifts are largely the band's own. No other host was checked, and so no oxide or nitride."], "members": [{"member": "monoclinic HfO2", "HSE06": -1.5, "DD-r²SCAN": -0.4, "r²SCAN": -0.8, "HSEsol": -0.1}, {"member": "polar Hf0.5Zr0.5O2 with its cations ordered", "HSE06": -0.8, "DD-r²SCAN": -0.7, "r²SCAN": -0.8}, {"member": "polar orthorhombic HfO2", "HSE06": -1.1, "DD-r²SCAN": -1.0, "r²SCAN": -1.1}, {"member": "zircon-type HfSiO4", "HSE06": -0.6, "DD-r²SCAN": -0.7, "r²SCAN": -0.5}], "agreement": {"margin": 0.7, "all methods": {"on_each_member's_sign": {"agree": 1, "disagree": 0, "too_close_to_tell": 3}, "on_each_pair's_order": {"agree": 0, "disagree": 0, "too_close_to_tell": 6}}, "DD-r²SCAN against HSE06": {"on_each_member's_sign": {"agree": 1, "disagree": 0, "too_close_to_tell": 3}, "on_each_pair's_order": {"agree": 0, "disagree": 0, "too_close_to_tell": 6}, "mean_difference": 0.3, "mean_absolute_difference_as_percent_of_the_mean_size": 35.0, "mean_absolute_difference_in_changes_between_members_as_percent_of_their_mean_size": null}, "r²SCAN against HSE06": {"on_each_member's_sign": {"agree": 3, "disagree": 0, "too_close_to_tell": 1}, "on_each_pair's_order": {"agree": 0, "disagree": 0, "too_close_to_tell": 6}, "mean_difference": 0.2, "mean_absolute_difference_as_percent_of_the_mean_size": 20.0, "mean_absolute_difference_in_changes_between_members_as_percent_of_their_mean_size": null}}}]}